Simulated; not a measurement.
{"material": "I-42d CuInSe₂(101) on I4/mmm Ba₂ZrS₄(110)", "family": "junctions of semiconductors and insulators", "design": {"substrate": "Ba2ZrS4", "film": "CuInSe2", "fit": 1}, "method": "One abrupt interface between two stoichiometric slabs in vacuum, at 0 K, with the film strained to the substrate. Indices are on the axes of each space group's standard setting. Each crystal was relaxed beforehand in r²SCAN+rVV10 in VASP. The learned potential PET-MAD ranked its faces and endings, and with D3 chose the arrangement, and but for magnetic metals and some other magnets set the film's thinning and inner displacements and each slab's far face, which DFT holds as they are. r²SCAN+rVV10 in our DFT code (PAW, 480 eV, dipole correction) relaxed up to 6 Å on each side of the interface, and the same atoms of each slab alone, for up to three pairs of endings. The values are those of the pair with the highest work of separation less the cost of its two cuts, which is the potential's less what the bare slabs gain in DFT. Band edges are those of the unstrained bulk crystals in HSE06, plus any spin–orbit shift from r²SCAN in VASP, lined up by the atoms' potentials in each slab's middle, and followed to the interface along any field there.", "check_against_measurements": {"summary": "The valence offsets were compared with published measurements on 103 pairs, whatever face was measured, and the conduction offsets on 40, many of them derived from measured gaps. They were 0.91 and 0.93 eV off (root mean square). Half of the valence offsets were within 0.38 eV, but 19 missed by over 1 eV, and the worst by 3.9 eV. Sorted afterwards, those with a face that is said to be made neutral by a partly filled plane, or with a warning of a field, did no better than predicting no change, and those with a gap of over 6 eV were about 1.2 eV off. The work and the dipole are unchecked. About a fifth of the library was added after this comparison: most of its magnets, ordered alloys and semimetals, every crystal of over 24 atoms, and those with Pr, Nd or a noble gas.", "properties": {"valence offset": {"bar": "missed, with a mean error in a change of 0.92 eV, against a bar of 0.35 and 1.76 for predicting no change", "least_change_taken_as_resolved": "0.95 eV"}, "conduction offset": {"bar": "missed, with a mean error in a change of 0.70 eV, against a bar of 0.35 and 1.42 for predicting no change", "least_change_taken_as_resolved": "0.95 eV"}}}, "known_limit": "Our DFT code often warns that a k-mesh, which is shifted off Γ, lacks the crystal's symmetry. For 107 bulk crystals with that warning, the HSE06 gaps were within 0.1 eV of VASP's. Its effect on the slabs is untested.", "warnings": ["Nothing tests how far the two crystals would react in time, or whether this interface could be grown. Other faces, endings or oxygen contents can give very different values."], "caution": "Some of these results are doubtful; see the notes after them.", "substrate": {"formula": "Ba2ZrS4", "space_group": "I4/mmm", "lattice_lengths_A": [4.958, 4.958, 15.764], "face": "(110)", "cells_in_the_ending": 1, "outer_planes_before_relaxing": "S, Ba₂ZrS₂ at 1.8 Å (the cut goes through a plane of S₂, and leaves it partly filled, with S)", "on_the_relaxed_bare_face": "each element's outermost atom lies at a depth of 0.0 Å for S, 1.4 Å for Zr and 1.7 Å for Ba", "hse06_gap_eV": 1.36, "r2scan_rvv10_gap_without_spin_orbit_coupling_eV": 0.9, "spin_orbit_coupling_included": true, "bare_ionisation_energy_eV": 6.16, "bare_electron_affinity_eV": 4.8}, "film": {"formula": "CuInSe2", "space_group": "I-42d", "lattice_lengths_A": [5.786, 5.786, 11.613], "face": "(101)", "cells_in_the_ending": 1, "outer_planes_before_relaxing": "Se, In at 0.8 Å, Se at 1.5 Å, In at 2.1 Å", "on_the_relaxed_bare_face": "each element's outermost atom lies at a depth of 0.0 Å for Se, 1.4 Å for In and 3.2 Å for Cu", "note": "The lattice lengths are the unstrained crystal's, and the bare levels the strained film's.", "hse06_gap_eV": 0.74, "r2scan_rvv10_gap_without_spin_orbit_coupling_eV": 0.03, "spin_orbit_coupling_included": true, "bare_ionisation_energy_eV": 5.64, "bare_electron_affinity_eV": 4.9}, "fit": "3 cells of CuInSe₂(101) on 2 of Ba₂ZrS₄(110), with [11-1] along [1-10], in 110.5 Å² and 218 atoms; the film is strained by −0.5% and −1.3% in the plane and +1.0% along its normal", "values": {"valence_offset_eV": 0.98, "conduction_offset_eV": 0.36, "work_of_separation_J_per_m2": 0.66, "shortest_distance_across_A": 2.48, "interface_dipole_eV": 0.46, "alignment": "staggered (type II), with the lower conduction edge in Ba₂ZrS₄ and the higher valence edge in CuInSe₂"}, "standard_errors": {"valence_offset_eV": 0.2, "conduction_offset_eV": 0.2, "interface_dipole_eV": 0.2}, "definitions": {"valence_offset_eV": "The film's valence edge less the substrate's.", "conduction_offset_eV": "The film's conduction edge less the substrate's.", "work_of_separation_J_per_m2": "The energy to part the interface into two relaxed slabs, with the film still strained.", "shortest_distance_across_A": "The shortest distance between an atom of the substrate and one of the film.", "interface_dipole_eV": "How far joining raises the film's levels against the substrate's, from where a common vacuum level puts them.", "standard_errors": "Rough allowances for tied endings, a field in a slab, charge in r²SCAN's bands or a semimetal's gap on the k-mesh. They aren't statistical, and leave out the method's own error."}, "search": ["the learned potential PET-MAD, with D3's dispersion, relaxed 32 placings of 2 pairs of endings, and has a work of separation of 0.68 J/m² for this one", "Ba₂ZrS₄ ends, before relaxing and in one cell of its face, in S, Ba₂ZrS₂ at 1.8 Å (the cut goes through a plane of S₂, and leaves it partly filled, with S)", "CuInSe₂ ends, before relaxing and in one cell of its face, in Se, In at 0.8 Å, Se at 1.5 Å, In at 2.1 Å"], "other_endings": ["in the same DFT with CuInSe₂ ending in Cu, Se at 0.6 Å, Cu at 1.3 Å, Se at 1.8 Å, which ranks 0.03 J/m² behind: valence offset +1.01 eV, conduction offset +0.39 eV, dipole +0.42 eV and work of separation 0.63 J/m², with a bare ionisation energy of 5.58 eV for CuInSe₂ and Cu–S nearest across (its joined cell's furthest atom, of S, moved 1.10 Å; less sure, for charge in r²SCAN's own bands and a rearranged bare slab)"], "bonding": "shortest distance across 2.48 Å (In–S, the film's atom first); contacts within 1.17 times their covalent radii and 0.7 Å of both atoms' shortest: In–S 2.7 per nm² at 2.48–2.58 Å, Se–Zr 0.9 per nm² at 2.79 Å, Se–Ba 4.5 per nm² at 3.20–3.77 Å", "structure": {"cell_A": [[7.012, 0.0, 0.0], [0.0, 15.764, 0.0], [0.0, 0.0, 64.0]], "symbols": "S Ba Ba Zr S S S S Ba Ba Zr S S S S Ba Ba Zr S S S S Ba Ba Zr S S S S Ba Ba Zr S S S S Ba Ba Zr S S S S Ba Ba Zr S S S S Ba Ba Zr S S S S Ba Ba Zr S S S S Ba Ba Zr S S S S Ba Ba Zr S S S S Ba Ba Zr S S S S Ba Ba Zr S S S S Ba Ba Zr S S S Cu Se Cu Se In Se In Se Cu Se Cu Se In Se In Se Cu Se Cu Se In Se In Se Cu Se Cu Se In Se In Se Cu Se Cu Se In Se In Se Cu Se Cu Se In Se In Se Cu Se Cu Se In Se In Se Cu Se Cu Se In Se In Se Cu Se Cu Se In Se In Se Cu Se Cu Se In Se In Se Cu Se Cu Se In Se In Se Cu Se Cu Se In Se In Se Cu Se Cu Se In Se In Se Cu Se Cu Se In Se In Se Cu Se Cu Se In Se In Se", "substrate_atoms": 98, "positions_from_the_learned_potential_A": [[4.85, 0.0, 6.82], [0.1, 5.55, 8.58], [3.61, 2.32, 8.57], [6.75, 15.76, 8.26], [0.23, 2.47, 8.37], [3.74, 5.41, 8.36], [1.92, 15.76, 9.89], [5.44, 15.75, 10.26], [3.58, 5.66, 11.88], [0.07, 2.21, 11.87], [3.46, 15.76, 11.79], [3.53, 2.59, 11.85], [0.02, 5.28, 11.85], [5.26, 0.0, 13.58], [1.75, 0.0, 13.58], [0.0, 5.65, 15.33], [3.51, 2.24, 15.33], [0.0, 0.0, 15.33], [0.0, 2.58, 15.33], [3.51, 5.3, 15.33], [1.75, 0.0, 17.08], [5.26, 0.0, 17.08], [3.51, 5.65, 18.84], [7.01, 2.24, 18.84], [3.51, 0.0, 18.84], [3.51, 2.58, 18.84], [7.01, 5.3, 18.84], [5.26, 0.0, 20.59], [1.75, 0.0, 20.59], [0.0, 5.65, 22.34], [3.51, 2.24, 22.34], [0.0, 0.0, 22.34], [0.0, 2.58, 22.34], [3.51, 5.3, 22.34], [1.75, 0.0, 24.1], [5.26, 0.0, 24.1], [3.57, 5.53, 25.59], [7.01, 2.23, 25.68], [3.49, 15.61, 25.94], [3.49, 2.45, 25.81], [6.9, 5.35, 25.77], [5.36, 15.55, 27.74], [1.88, 15.39, 27.91], [0.32, 5.6, 28.97], [3.53, 2.41, 28.91], [6.99, 0.34, 29.57], [0.39, 2.61, 28.83], [3.97, 5.41, 28.75], [5.16, 1.08, 31.11], [1.35, 7.88, 6.82], [3.61, 13.44, 8.58], [0.1, 10.2, 8.57], [3.24, 7.88, 8.26], [3.73, 10.35, 8.37], [0.23, 13.29, 8.36], [5.43, 7.88, 9.89], [1.93, 7.87, 10.26], [0.07, 13.54, 11.88], [3.57, 10.1, 11.87], [6.96, 7.88, 11.79], [0.03, 10.47, 11.85], [3.52, 13.17, 11.85], [1.75, 7.88, 13.58], [5.26, 7.88, 13.58], [3.51, 13.53, 15.33], [7.01, 10.12, 15.33], [3.51, 7.88, 15.33], [3.51, 10.46, 15.33], [7.01, 13.18, 15.33], [5.26, 7.88, 17.08], [1.75, 7.88, 17.08], [0.0, 13.53, 18.84], [3.51, 10.12, 18.84], [7.01, 7.88, 18.84], [0.0, 10.46, 18.84], [3.51, 13.18, 18.84], [1.75, 7.88, 20.59], [5.26, 7.88, 20.59], [3.51, 13.53, 22.34], [7.01, 10.12, 22.34], [3.51, 7.88, 22.34], [3.51, 10.46, 22.34], [7.01, 13.18, 22.34], [5.26, 7.88, 24.1], [1.75, 7.88, 24.1], [0.01, 13.53, 25.66], [3.53, 10.16, 25.66], [7.01, 7.98, 25.85], [0.02, 10.5, 25.66], [3.56, 13.16, 25.61], [2.11, 7.77, 27.23], [5.94, 8.22, 28.12], [3.67, 13.51, 29.82], [0.49, 10.24, 29.82], [3.63, 7.88, 29.03], [3.45, 10.47, 28.81], [6.93, 13.34, 30.17], [2.03, 7.54, 30.85], [6.58, 10.33, 56.39], [2.5, 7.1, 57.18], [1.88, 11.66, 55.8], [3.59, 13.55, 55.61], [1.44, 7.85, 54.97], [2.47, 10.14, 54.14], [4.94, 9.54, 53.54], [1.45, 6.44, 52.74], [1.39, 11.1, 52.24], [2.62, 13.06, 51.59], [0.22, 7.43, 50.92], [1.3, 9.52, 50.43], [3.72, 9.0, 49.62], [4.81, 11.28, 48.97], [0.22, 10.58, 48.31], [1.44, 12.73, 47.5], [3.71, 12.15, 47.01], [0.26, 8.85, 46.35], [2.54, 8.47, 45.69], [3.63, 10.56, 45.2], [6.05, 10.05, 44.39], [2.46, 7.07, 43.74], [2.54, 11.63, 43.08], [3.76, 13.78, 42.27], [1.36, 7.94, 41.78], [2.59, 9.9, 41.12], [4.86, 9.52, 40.46], [1.27, 6.35, 39.97], [1.36, 11.09, 39.16], [2.44, 13.37, 38.5], [0.19, 7.42, 37.85], [1.39, 9.58, 37.04], [3.63, 8.91, 36.55], [4.88, 10.89, 36.01], [0.14, 10.59, 35.25], [3.62, 7.31, 34.77], [3.68, 12.21, 34.14], [6.96, 9.27, 33.27], [2.47, 8.73, 32.96], [3.67, 10.8, 32.02], [4.25, 15.58, 56.39], [0.16, 12.35, 57.18], [6.55, 1.15, 55.8], [1.25, 3.04, 55.61], [6.12, 13.11, 54.97], [0.14, 15.4, 54.14], [2.61, 14.79, 53.54], [6.13, 11.7, 52.74], [6.06, 0.59, 52.24], [0.28, 2.55, 51.59], [4.89, 12.68, 50.92], [5.98, 14.77, 50.43], [1.39, 14.26, 49.62], [2.47, 0.77, 48.97], [4.89, 0.07, 48.31], [6.11, 2.22, 47.5], [1.37, 1.64, 47.01], [4.94, 14.1, 46.35], [0.2, 13.73, 45.69], [1.29, 0.05, 45.2], [3.71, 15.3, 44.39], [0.12, 12.32, 43.74], [0.2, 1.12, 43.08], [1.42, 3.27, 42.27], [6.03, 13.19, 41.78], [0.25, 15.15, 41.12], [2.53, 14.77, 40.46], [5.95, 11.61, 39.97], [6.04, 0.58, 39.16], [0.11, 2.86, 38.5], [4.87, 12.67, 37.85], [6.11, 14.81, 37.08], [1.38, 14.27, 36.53], [2.65, 0.45, 35.89], [4.92, 0.03, 35.23], [1.18, 12.7, 34.72], [1.51, 1.72, 33.88], [4.69, 14.41, 33.3], [0.11, 13.85, 32.61], [1.66, 0.07, 31.81], [1.91, 5.07, 56.39], [4.84, 1.84, 57.18], [4.22, 6.41, 55.8], [5.93, 8.29, 55.61], [3.78, 2.6, 54.97], [4.81, 4.89, 54.14], [0.27, 4.28, 53.54], [3.79, 1.19, 52.74], [3.72, 5.85, 52.24], [4.95, 7.81, 51.59], [2.55, 2.17, 50.92], [3.64, 4.26, 50.43], [6.06, 3.75, 49.62], [0.13, 6.02, 48.97], [2.55, 5.33, 48.31], [3.77, 7.48, 47.5], [6.05, 6.89, 47.01], [2.6, 3.6, 46.35], [4.88, 3.22, 45.69], [5.96, 5.31, 45.2], [1.37, 4.79, 44.39], [4.8, 1.81, 43.74], [4.88, 6.37, 43.08], [6.1, 8.52, 42.27], [3.7, 2.68, 41.78], [4.93, 4.64, 41.12], [0.19, 4.26, 40.46], [3.61, 1.1, 39.97], [3.7, 5.84, 39.16], [4.78, 8.11, 38.5], [2.53, 2.16, 37.85], [3.76, 4.31, 37.03], [6.06, 3.79, 36.54], [0.31, 5.72, 35.87], [2.55, 5.13, 35.07], [6.12, 2.08, 34.84], [6.06, 6.89, 33.87], [2.6, 3.87, 33.02], [5.05, 3.06, 32.7], [6.28, 5.2, 31.98]], "relaxed_positions_A": [[4.85, 0.0, 6.82], [0.1, 5.55, 8.58], [3.61, 2.32, 8.57], [6.75, 15.76, 8.26], [0.23, 2.47, 8.37], [3.74, 5.41, 8.36], [1.92, 15.76, 9.89], [5.44, 15.75, 10.26], [3.58, 5.66, 11.88], [0.07, 2.21, 11.87], [3.46, 15.76, 11.79], [3.53, 2.59, 11.85], [0.02, 5.28, 11.85], [5.26, 0.0, 13.58], [1.75, 0.0, 13.58], [0.0, 5.65, 15.33], [3.51, 2.24, 15.33], [0.0, 0.0, 15.33], [0.0, 2.58, 15.33], [3.51, 5.3, 15.33], [1.75, 0.0, 17.08], [5.26, 0.0, 17.08], [3.51, 5.65, 18.84], [7.01, 2.24, 18.84], [3.51, 0.0, 18.84], [3.51, 2.58, 18.84], [7.01, 5.3, 18.84], [5.26, 0.0, 20.59], [1.75, 0.0, 20.59], [0.0, 5.65, 22.34], [3.51, 2.24, 22.34], [0.0, 0.0, 22.34], [0.0, 2.58, 22.34], [3.51, 5.3, 22.34], [1.75, 0.0, 24.1], [5.26, 0.0, 24.1], [3.56, 5.52, 25.58], [7.0, 2.21, 25.71], [3.49, 15.61, 25.96], [3.49, 2.44, 25.8], [6.9, 5.35, 25.75], [5.36, 15.54, 27.73], [1.87, 15.41, 27.88], [0.36, 5.6, 28.98], [3.53, 2.42, 28.91], [6.97, 0.34, 29.61], [0.4, 2.6, 28.85], [3.98, 5.42, 28.69], [5.15, 1.08, 31.1], [1.35, 7.88, 6.82], [3.61, 13.44, 8.58], [0.1, 10.2, 8.57], [3.24, 7.88, 8.26], [3.73, 10.35, 8.37], [0.23, 13.29, 8.36], [5.43, 7.88, 9.89], [1.93, 7.87, 10.26], [0.07, 13.54, 11.88], [3.57, 10.1, 11.87], [6.96, 7.88, 11.79], [0.03, 10.47, 11.85], [3.52, 13.17, 11.85], [1.75, 7.88, 13.58], [5.26, 7.88, 13.58], [3.51, 13.53, 15.33], [7.01, 10.12, 15.33], [3.51, 7.88, 15.33], [3.51, 10.46, 15.33], [7.01, 13.18, 15.33], [5.26, 7.88, 17.08], [1.75, 7.88, 17.08], [0.0, 13.53, 18.84], [3.51, 10.12, 18.84], [7.01, 7.88, 18.84], [0.0, 10.46, 18.84], [3.51, 13.18, 18.84], [1.75, 7.88, 20.59], [5.26, 7.88, 20.59], [3.51, 13.53, 22.34], [7.01, 10.12, 22.34], [3.51, 7.88, 22.34], [3.51, 10.46, 22.34], [7.01, 13.18, 22.34], [5.26, 7.88, 24.1], [1.75, 7.88, 24.1], [0.01, 13.54, 25.67], [3.51, 10.18, 25.64], [7.01, 7.99, 25.87], [0.0, 10.5, 25.62], [3.55, 13.17, 25.56], [2.12, 7.77, 27.2], [6.01, 8.23, 28.17], [3.66, 13.53, 29.87], [0.54, 10.23, 29.96], [3.66, 7.9, 29.0], [3.45, 10.46, 28.78], [6.94, 13.33, 30.14], [2.1, 7.51, 30.85], [6.58, 10.33, 56.4], [2.5, 7.1, 57.19], [1.88, 11.66, 55.81], [3.59, 13.55, 55.61], [1.44, 7.85, 54.97], [2.47, 10.14, 54.15], [4.94, 9.54, 53.54], [1.45, 6.44, 52.75], [1.39, 11.1, 52.24], [2.62, 13.06, 51.59], [0.22, 7.43, 50.93], [1.3, 9.52, 50.44], [3.73, 9.0, 49.63], [4.81, 11.28, 48.97], [0.22, 10.58, 48.32], [1.44, 12.73, 47.51], [3.71, 12.15, 47.01], [0.27, 8.85, 46.36], [2.54, 8.47, 45.7], [3.63, 10.56, 45.2], [6.05, 10.05, 44.4], [2.46, 7.07, 43.74], [2.54, 11.62, 43.08], [3.76, 13.78, 42.28], [1.36, 7.94, 41.78], [2.59, 9.89, 41.13], [4.87, 9.52, 40.47], [1.28, 6.35, 39.97], [1.36, 11.09, 39.17], [2.45, 13.37, 38.51], [0.19, 7.42, 37.85], [1.39, 9.58, 37.04], [3.64, 8.92, 36.57], [4.89, 10.89, 36.0], [0.14, 10.6, 35.25], [3.64, 7.32, 34.79], [3.68, 12.21, 34.16], [6.99, 9.26, 33.27], [2.5, 8.72, 32.97], [3.65, 10.82, 32.02], [4.25, 15.58, 56.4], [0.17, 12.35, 57.19], [6.55, 1.15, 55.81], [1.25, 3.04, 55.61], [6.12, 13.11, 54.97], [0.14, 15.4, 54.15], [2.61, 14.79, 53.54], [6.13, 11.7, 52.75], [6.06, 0.59, 52.24], [0.28, 2.55, 51.59], [4.89, 12.68, 50.93], [5.98, 14.77, 50.44], [1.39, 14.26, 49.63], [2.47, 0.77, 48.97], [4.89, 0.07, 48.32], [6.11, 2.22, 47.51], [1.37, 1.64, 47.01], [4.94, 14.1, 46.36], [0.2, 13.73, 45.7], [1.29, 0.05, 45.2], [3.71, 15.3, 44.4], [0.12, 12.32, 43.74], [0.2, 1.12, 43.08], [1.43, 3.27, 42.28], [6.04, 13.19, 41.78], [0.25, 15.15, 41.13], [2.53, 14.77, 40.47], [5.95, 11.61, 39.97], [6.04, 0.58, 39.17], [0.11, 2.86, 38.51], [4.87, 12.67, 37.85], [6.1, 14.81, 37.07], [1.37, 14.27, 36.55], [2.63, 0.45, 35.88], [4.9, 0.03, 35.23], [1.18, 12.7, 34.72], [1.5, 1.74, 33.9], [4.7, 14.41, 33.29], [0.12, 13.85, 32.61], [1.65, 0.09, 31.81], [1.91, 5.07, 56.4], [4.84, 1.84, 57.19], [4.22, 6.41, 55.81], [5.93, 8.29, 55.61], [3.78, 2.6, 54.97], [4.81, 4.89, 54.15], [0.27, 4.28, 53.54], [3.79, 1.19, 52.75], [3.72, 5.85, 52.24], [4.95, 7.8, 51.59], [2.55, 2.17, 50.93], [3.64, 4.26, 50.44], [6.06, 3.75, 49.63], [0.13, 6.02, 48.97], [2.56, 5.33, 48.32], [3.78, 7.48, 47.51], [6.05, 6.89, 47.01], [2.6, 3.6, 46.36], [4.88, 3.22, 45.7], [5.96, 5.31, 45.2], [1.37, 4.79, 44.4], [4.8, 1.81, 43.74], [4.88, 6.37, 43.08], [6.1, 8.52, 42.28], [3.7, 2.68, 41.78], [4.93, 4.64, 41.13], [0.19, 4.26, 40.47], [3.61, 1.1, 39.97], [3.7, 5.84, 39.17], [4.78, 8.11, 38.51], [2.53, 2.16, 37.85], [3.76, 4.31, 37.02], [6.06, 3.77, 36.55], [0.31, 5.7, 35.87], [2.55, 5.15, 35.07], [6.1, 2.08, 34.83], [6.08, 6.89, 33.9], [2.58, 3.89, 33.01], [5.03, 3.09, 32.71], [6.22, 5.24, 31.95]], "largest_force_eV_per_A": 0.043}, "notes_on_the_results": {"warnings": ["Ba₂ZrS₄'s bare levels, and so the dipole, are those of its partly filled plane, and may be far from a real surface's. So may the line-up, where the crystals hardly bond.", "r²SCAN all but closes CuInSe₂'s gap, so its edges are less sure.", "In r²SCAN's narrower gaps the two crystals' bands overlap, so charge that passes between them may make the offsets too small."]}, "run_times": ["structure search with the learned potential PET-MAD and D3 (218 atoms): 466 s on 16 vCPUs (AMD EPYC).", "r²SCAN+rVV10 potentials and edges of a bulk crystal in our DFT code, 2 runs (7 to 8 atoms): 7 to 10 s each on 16 vCPUs (AMD EPYC).", "HSE06 band edges of a bulk crystal in our DFT code, 2 runs (7 to 8 atoms): 10 to 13 s each on 16 vCPUs (AMD EPYC).", "r²SCAN+rVV10 relaxation of a slab in our DFT code, 5 runs (98 to 218 atoms): 130 to 2,776 s each on 16 vCPUs (Intel Xeon).", "r²SCAN+rVV10 single point of a slab in our DFT code, 2 runs (218 atoms): 339 to 962 s each on 60 vCPUs (AMD EPYC, Intel Xeon).", "r²SCAN+rVV10 single point of a slab in our DFT code, 3 runs (98 to 120 atoms): 72 to 450 s each on 16 vCPUs (AMD EPYC, Intel Xeon)."]}